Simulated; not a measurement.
{"series": "Defects on a site of In in bixbyite In2O3, at the charge 0", "what_changes": "the guest", "about": "These values are gathered from the members' own records, and the series may have further members that aren't given here. A pair of members is compared in the methods that have both. The methods disagree on it if two put it in opposite orders, each by more than any stated margin, and it's otherwise too close to tell if one is within that margin. Signs are counted likewise. A percentage is null where the mean size is within the margin. Agreement between methods doesn't show that they're right.", "quantities": [{"quantity": "the relaxation volume, in Å³", "methods_and_checks": ["Plane-wave PAW DFT, from supercells' stresses, with each method on its own lattice. Against measurements, and as a share of their mean size, HSE06 missed the volumes of 12 dopants in Si, Ge, GaAs and diamond by 20% on average, the pressure shifts of 16 levels in Si, Ge, GaAs and InP by 19%, and the traceless dipoles of 6 defects in Si and diamond by 26%, with every clear sign right. Most of those levels' shifts are largely the band's own. No other host was checked, and so no oxide or nitride."], "members": [{"member": "Ag on a site of In", "HSE06": 1.0, "DD-r²SCAN": 0.8, "r²SCAN": 1.1}, {"member": "Al on a site of In", "HSE06": -11.8, "DD-r²SCAN": -11.5, "r²SCAN": -11.9}, {"member": "Au on a site of In", "HSE06": 2.6, "DD-r²SCAN": 2.5, "r²SCAN": 2.6}, {"member": "Bi on a site of In", "HSE06": 9.5, "DD-r²SCAN": 9.4, "r²SCAN": 9.5}, {"member": "Cd on a site of In", "HSE06": 2.7, "DD-r²SCAN": 2.5, "r²SCAN": 2.5}, {"member": "Co on a site of In", "HSE06": -7.7, "DD-r²SCAN": -7.6, "r²SCAN": -7.7}, {"member": "Cr on a site of In", "HSE06": -8.5, "DD-r²SCAN": -8.0, "r²SCAN": -8.5}, {"member": "Cu on a site of In", "HSE06": -8.5, "DD-r²SCAN": -8.8, "r²SCAN": -8.4, "HSEsol": -8.6}, {"member": "Fe on a site of In", "HSE06": -6.8, "DD-r²SCAN": -6.6, "r²SCAN": -6.9}, {"member": "Ga on a site of In", "HSE06": -8.3, "DD-r²SCAN": -8.3, "r²SCAN": -8.5, "HSEsol": -8.1}, {"member": "Hg on a site of In", "HSE06": 4.5, "DD-r²SCAN": 4.3, "r²SCAN": 4.6}, {"member": "Ir on a site of In", "HSE06": -5.7, "DD-r²SCAN": -5.2, "r²SCAN": -5.2}, {"member": "Li on a site of In", "HSE06": -2.8, "DD-r²SCAN": -3.0, "r²SCAN": -3.3}, {"member": "Mn on a site of In", "HSE06": -5.8, "DD-r²SCAN": -5.7, "r²SCAN": -6.0}, {"member": "Na on a site of In", "HSE06": 2.7, "DD-r²SCAN": 2.2, "r²SCAN": 2.2}, {"member": "Ni on a site of In", "HSE06": -9.7, "DD-r²SCAN": -9.3, "r²SCAN": -9.7}, {"member": "Pd on a site of In", "HSE06": -3.7, "DD-r²SCAN": -3.5, "r²SCAN": -3.2}, {"member": "Rh on a site of In", "HSE06": -6.8, "DD-r²SCAN": -6.3, "r²SCAN": -6.3}, {"member": "Ru on a site of In", "HSE06": -5.6, "DD-r²SCAN": -5.0, "r²SCAN": -5.1}, {"member": "Sc on a site of In", "HSE06": -2.7, "DD-r²SCAN": -2.4, "r²SCAN": -2.8, "HSEsol": -2.6}, {"member": "Y on a site of In", "HSE06": 4.6, "DD-r²SCAN": 4.9, "r²SCAN": 4.6, "HSEsol": 4.5}, {"member": "a vacancy of In", "HSE06": 3.1, "DD-r²SCAN": 2.6, "r²SCAN": 2.0}, {"member": "vanadium on a site of In", "HSE06": -7.1, "DD-r²SCAN": -6.6, "r²SCAN": -7.1}], "agreement": {"margin": 0.7, "all methods": {"on_each_member's_sign": {"agree": 23, "disagree": 0}, "on_each_pair's_order": {"agree": 228, "disagree": 0, "too_close_to_tell": 25}}, "DD-r²SCAN against HSE06": {"on_each_member's_sign": {"agree": 23, "disagree": 0}, "on_each_pair's_order": {"agree": 230, "disagree": 0, "too_close_to_tell": 23}, "mean_difference": 0.0957, "mean_absolute_difference_as_percent_of_the_mean_size": 5.1, "mean_absolute_difference_in_changes_between_members_as_percent_of_their_mean_size": 6.0}, "r²SCAN against HSE06": {"on_each_member's_sign": {"agree": 23, "disagree": 0}, "on_each_pair's_order": {"agree": 230, "disagree": 0, "too_close_to_tell": 23}, "mean_difference": -0.0304, "mean_absolute_difference_as_percent_of_the_mean_size": 4.0, "mean_absolute_difference_in_changes_between_members_as_percent_of_their_mean_size": 5.8}, "HSEsol against HSE06": {"on_each_member's_sign": {"agree": 4, "disagree": 0}, "on_each_pair's_order": {"agree": 5, "disagree": 0, "too_close_to_tell": 1}, "mean_difference": 0.025, "mean_absolute_difference_as_percent_of_the_mean_size": 2.1, "mean_absolute_difference_in_changes_between_members_as_percent_of_their_mean_size": 2.4}}}]}